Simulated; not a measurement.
{"property": "nucleation of a metal on a surface: a small cluster, flat against heaped", "metal": "W", "atoms": 3, "substrate": "Cu(100)", "series": ["W clusters on Cu(100), by the number of atoms", "Clusters of 3 atoms on Cu(100), by the metal", "Clusters of 3 W atoms, by the substrate"], "slab": "The slab was cut from the bulk crystal, and its lowest 32 atoms are held. Its cell has 80 atoms.", "method": "Plane-wave PAW DFT, with a dipole correction, a 3×3 k-mesh and 0.15 eV of Gaussian smearing, from which the energies are extrapolated to none. r²SCAN+rVV10 (cutoff 450 eV) chose the structures. RPBE (420 eV) and PBEsol (420 eV) relaxed those again wherever they give a value, with no wider search. Each of these has its own lattice constant. In the DFT code each final energy had a search for lower electronic states with collinear spins, which doesn't try every magnetic order. There is no spin–orbit, zero-point or thermal term, and no vibrations were calculated. The free atom is in each method's lowest state, which needn't be the real atom's.", "search": "The learned potentials PET-MAD-S v1.6.0 and PET-OMat-S v1.0.0 (with D3) relaxed 200 random, grown and altered starts, and any that split or came within 4.3 Å of its periodic image was dropped. r²SCAN+rVV10 at 450 eV on a 2×2 k-mesh shifted off Γ began to relax 3 of their low structures, and went on with 2, of which 2 had the full settings. A potential also chose some of the relaxations' steps, but every structure here ends on DFT's own forces (at most 0.06 eV/Å, or 0.08 in the other relaxed methods).", "definitions": "A cluster is heaped if an atom sits on top of others, or stands over 1.2 Å above one and clearly further from the slab, so an upright one counts. Any other is called flat, and can be tilted, puckered or even three-dimensional. Either may be a saddle. One under which a bond of the slab has parted counts apart, as reacted. Reactions, alloying and defects weren't searched for. But for their difference, the energies are of the lower of flat and heaped, and a positive binding is a gain.", "known_errors": "This method missed our own marks against measurements. In r²SCAN+rVV10, dimers' binding on metals had a median error of 47% (0.09 eV; always guessing the measured median gives 34%), too strong in 6 of 14, with the right sign in 10 of 11 changes over 0.1 eV. Lone atoms' binding, nearly all on metals, had a median error of 26% (0.53 eV; always guessing the measured median gives 15%), too strong in 21 of 26, with the right sign in 48 of 62 changes over 0.1 eV. Whether the flat cluster of six is the lower gave the observed wetting in 50 of 59 pairs, and wrongly said 'wets' in 9 and 'does not wet' in 0, while guessing that metals alone are wetted gets 50. No nitride, silica or passivated face was among these. A search of twice the effort from another seed, on 25 random pairs of this sort, ended over 0.1 eV lower for 8 of 129 structures and as much higher for 1 (by at most 1.2 eV, or 11% of that one's binding against free atoms). It found 6 forms that the first hadn't, and missed 3. With a denser mesh (and a metal one layer thicker) or a wider sheet, the binding per atom of 12 clusters of four against free atoms moved by at most 0.09 eV (2%). Heaped less flat moved by at most 0.11 eV (10% of its mean size), but for one case whose new search missed the lowest heap, by 2.0 eV.", "energies_eV": {"heaped less flat, for the whole cluster (positive if flat is lower)": {"r²SCAN+rVV10": 1.77, "RPBE": 1.23, "PBEsol": 1.71}, "binding per atom, against lone adatoms": {"r²SCAN+rVV10": 2.0, "RPBE": 2.06, "PBEsol": 2.26}, "binding of the last atom, against a lone adatom": {"r²SCAN+rVV10": 2.97, "RPBE": 2.97, "PBEsol": 3.21}, "energy per atom over the bulk metal": {"r²SCAN+rVV10": 2.82, "RPBE": 2.62, "PBEsol": 2.73}, "binding per atom, against free atoms": {"r²SCAN+rVV10": 5.53, "RPBE": 5.03, "PBEsol": 6.41}}, "agreement_on_the_sign": {"heaped less flat, for the whole cluster (positive if flat is lower)": "all 3 methods agree", "binding per atom, against lone adatoms": "all 3 methods agree"}, "structures_in_r²SCAN+rVV10": {"surface_cell_ang": [[10.07, 0.0], [0.0, 10.07]], "flat": {"shape": "planar", "raised_atoms": 0, "distances_between_neighbours_ang": [2.34, 2.34, 2.42], "each_atom's_nearest_in_the_slab_ang": ["Cu 2.58, Cu 2.59, Cu 2.59, Cu 2.87", "Cu 2.48, Cu 2.60, Cu 2.73", "Cu 2.48, Cu 2.60, Cu 2.73"], "heights_over_the_clean_slab's_highest_atom_but_H_ang": [1.93, 1.92, 1.92], "largest_move_of_a_slab_atom_but_H_ang": 0.25, "bader_charge_e": 0.62, "atoms'_Hirshfeld_moments_muB": [0.0, 0.0, 0.0], "moment_of_the_cell_muB": 0.0, "work_function_eV": 4.04, "binding_within_the_cluster_lifted_off_and_frozen_eV": 7.85, "binding_of_that_frozen_cluster_to_the_slab_eV": 8.73, "distance_to_its_periodic_image_ang": 7.8, "atoms_from_its_middle_ang": ["W -0.94 0.94 0.00", "W -0.38 -1.33 0.00", "W 1.33 0.38 0.00"], "nearest_slab_atoms_ang": ["Cu 0.39 -0.39 -2.17", "Cu -2.16 2.15 -1.93", "Cu 0.40 2.18 -1.83", "Cu -2.18 -0.41 -1.83", "Cu 2.91 -0.42 -1.90", "Cu 0.42 -2.91 -1.90", "Cu 2.88 2.06 -1.83", "Cu -2.06 -2.88 -1.83"]}, "heaped": {"shape": "planar", "raised_atoms": 1, "distances_between_neighbours_ang": [2.33, 2.33, 2.4], "each_atom's_nearest_in_the_slab_ang": ["Cu 2.54, Cu 2.54, Cu 2.58, Cu 2.58", "Cu 2.54, Cu 2.54, Cu 2.58, Cu 2.58", "Cu 3.97"], "heights_over_the_clean_slab's_highest_atom_but_H_ang": [1.77, 1.77, 3.77], "largest_move_of_a_slab_atom_but_H_ang": 0.23, "bader_charge_e": 0.65, "atoms'_Hirshfeld_moments_muB": [-0.2, -0.2, 0.9], "moment_of_the_cell_muB": 0.5, "work_function_eV": 3.92, "binding_within_the_cluster_lifted_off_and_frozen_eV": 7.89, "binding_of_that_frozen_cluster_to_the_slab_eV": 6.92, "distance_to_its_periodic_image_ang": 7.7, "atoms_from_its_middle_ang": ["W 0.00 1.20 -0.67", "W 0.00 -1.20 -0.67", "W 0.01 0.00 1.33"], "nearest_slab_atoms_ang": ["Cu 1.47 0.00 -2.36", "Cu -1.48 0.00 -2.36", "Cu 1.30 -2.57 -2.42", "Cu 1.30 2.57 -2.41", "Cu -1.31 -2.57 -2.42", "Cu -1.31 2.57 -2.42"]}}, "lone_adatom": {"binding_against_the_free_atom_eV": {"r²SCAN+rVV10": 3.53, "RPBE": 2.97, "PBEsol": 4.15}, "in_r²SCAN+rVV10": {"each_atom's_nearest_in_the_slab_ang": ["Cu 2.50, Cu 2.50, Cu 2.50, Cu 2.50"], "heights_over_the_clean_slab's_highest_atom_but_H_ang": [1.73], "largest_move_of_a_slab_atom_but_H_ang": 0.07, "bader_charge_e": 0.26, "atoms'_Hirshfeld_moments_muB": [3.3], "moment_of_the_cell_muB": 4.0, "work_function_eV": 4.29}}, "free_atom's_unpaired_electrons": {"r²SCAN+rVV10": 6.0, "RPBE": 6.0, "PBEsol": 6.0}, "bulk_metal_cohesive_energy_eV": {"r²SCAN+rVV10": 8.35, "RPBE": 7.65, "PBEsol": 9.14}, "clean_slab_in_r²SCAN+rVV10": {"work_function_eV": 4.6}, "other_runs": "Those of the lone adatom, the clean slab and the other references are in this pair's record of two atoms, and each smaller cluster's in its own.", "run_times": ["search for a cluster's structures on the learned potential PET-MAD-S v1.6.0 (83 atoms): 688 s on 8 vCPUs (AMD EPYC).", "search for a cluster's structures on the learned potential PET-OMat-S v1.0.0 (83 atoms): 183 s on 8 vCPUs (Intel Xeon).", "r²SCAN+rVV10 points of a first look at a cluster (first steps chosen on PET-MAD-S v1.6.0, corrected to them), in the DFT code, 2 runs (83 atoms): 223 to 248 s each on 8 vCPUs (AMD EPYC).", "r²SCAN+rVV10 points of a first look at a cluster (first steps chosen on PET-OMat-S v1.0.0, corrected to them), in the DFT code (83 atoms): 274 s on 8 vCPUs (AMD EPYC).", "r²SCAN+rVV10 points that relax a cluster, with the search for lower states (first steps chosen on PET-MAD-S v1.6.0, corrected to them), in the DFT code, 2 runs (83 atoms): 459 to 665 s each on 16 vCPUs (AMD EPYC).", "RPBE points that relax a cluster, with the search for lower states (first steps chosen on PET-MAD-S v1.6.0, corrected to them), in the DFT code, 2 runs (83 atoms): 321 to 574 s each on 16 vCPUs (AMD EPYC, Intel Xeon).", "PBEsol points that relax a cluster, with the search for lower states (first steps chosen on PET-MAD-S v1.6.0, corrected to them), in the DFT code, 2 runs (83 atoms): 293 to 576 s each on 16 vCPUs (AMD EPYC).", "r²SCAN+rVV10 single points of a cluster lifted off its slab, with the search for lower states, in the DFT code, 2 runs (3 atoms): 105 to 115 s each on 8 vCPUs (AMD EPYC)."]}